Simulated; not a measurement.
{"subject": "Segregation of N to the Σ5 (310)[001] symmetric tilt boundary of Rh (fcc)", "series": ["Guests at the Σ5 (310)[001] symmetric tilt boundary of Rh (fcc), in which the guest changes", "N at the grain boundaries of Rh (fcc), in which the boundary changes", "N at the Σ5 (310)[001] symmetric tilt boundary of fcc metals, in which the host changes"], "method": "Plane-wave PAW r²SCAN, at a cutoff of 510 eV, with no spin–orbit coupling, zero-point energy or entropy. The periodic cell has 152 sites and one guest for every 0.91 nm² of the boundary, 9.7 Å from its images. Its size is fixed, and its second boundary, whose atoms are held, is 11.8 Å away. The learned potential PET-MAD proposed forms at the boundary from 53 starts. r²SCAN relaxed 7 of those forms, mostly the likeliest to be lowest. The perfect crystal, in a cell of 108 sites, was searched likewise. The starts had the guest both on sites and in holes, and an atom that it replaces goes to the perfect crystal. A guest beside a vacancy wasn't tried, and a large one may lie lower there. Relaxations ran to 0.015 eV/Å, looser than the program's default, on 4 k-points with a Gaussian smearing of 0.25 eV. Each energy is a single point on 28 k-points, at a smearing of 0.15 eV, with a search for lower electronic states, extrapolated to no smearing. In those the program solves a few k-points and interpolates to the rest, which isn't its default, and the search's trials take a coarser mesh. The other cells' meshes are about as dense. The other methods are such single points on r²SCAN's lowest structures, scaled to their own volume of Rh: PBEsol (480 eV, lengths × 0.9943) and RPBE (480 eV, lengths × 1.0142). Neighbours are an element's atoms up to 1.25 times as far as its nearest. A segregation energy is a form's energy less that of the guest's lowest form in the perfect crystal, so a negative one means that the boundary binds it. Whether the guest would dissolve or precipitate isn't tested.", "known_errors": "In our tests on 14 cases in metals, twice the area moved the lowest segregation energy by 0.04 eV on average (6% of the mean size, and at most 0.20 eV), and the change in the work of separation by 0.05 eV on average (5% of the mean size, and at most 0.39 eV). Harder searches on other potentials found a form over 0.05 eV lower, in the bulk or at the boundary, in none of 40 random cases, and on the faces in 1 of 40.", "lab_check": "This sort missed its lab check, of segregation energies in metals. Differences between guests' enthalpies in one metal were off by 0.43 eV, or 139% of their measured size. The median of three of our higher-energy boundaries stood for a polycrystal. Ours is the lowest site's energy at 0 K, while a measurement is made hot, and averages over many sites.", "clean_boundary": {"method": "r²SCAN", "crystal": "fcc", "sigma": 5, "disorientation_deg": 36.87, "energy_J_m2": 1.458, "excess_volume_A": 0.35, "work_of_separation_J_m2": 4.14, "roomiest_hole_radius_A": 2.08, "roomiest_hole_radius_in_the_bulk_A": 1.9, "repeat_in_coincidence_cells": 1, "found_by": "A search of 3,467 trials on interatomic potentials, ranked by the learned PET-MAD, varied the grains' slide, the boundary's number of atoms and its repeat, at the crystal's composition. r²SCAN relaxed the lowest candidates, and this is the lowest of those that ended soundly, or the simplest that ties with it."}, "in_the_perfect_crystal": [{"form": "interstitial", "r²SCAN": {"nearest_site_of_the_clean_cell_A": 1.9, "guest_to_neighbours_A": {"Rh": [2.0, 2.0, 2.0, 2.0, 2.0, 2.0]}, "guest_Voronoi_volume_A3": 8.0, "largest_move_of_the_host_A": 0.1, "guest_Bader_charge_e": -0.91}}, {"form": "interstitial", "r²SCAN": {"nearest_site_of_the_clean_cell_A": 1.64, "guest_to_neighbours_A": {"Rh": [1.86, 1.86, 1.86, 1.86]}, "guest_Voronoi_volume_A3": 9.7, "largest_move_of_the_host_A": 0.22, "guest_Bader_charge_e": -0.8, "above_the_lowest_eV": 0.11}}], "at_the_boundary": [{"form": "interstitial, 0.5 Å from the plane", "such_places_per_nm2": 8.76, "r²SCAN": {"nearest_site_of_the_clean_cell_A": 1.85, "guest_to_neighbours_A": {"Rh": [1.96, 1.97, 1.99, 1.99, 2.0]}, "guest_Voronoi_volume_A3": 9.8, "largest_move_of_the_host_A": 0.12, "guest_Bader_charge_e": -0.85, "segregation_energy_eV": -1.34}}, {"form": "interstitial, 0.3 Å from the plane", "such_places_per_nm2": 17.51, "r²SCAN": {"nearest_site_of_the_clean_cell_A": 1.67, "guest_to_neighbours_A": {"Rh": [1.9, 1.92, 1.94, 1.94]}, "guest_Voronoi_volume_A3": 10.0, "largest_move_of_the_host_A": 0.3, "guest_Bader_charge_e": -0.8, "segregation_energy_eV": -1.11}}, {"form": "interstitial, 0.9 Å from the plane", "such_places_per_nm2": 8.76, "r²SCAN": {"nearest_site_of_the_clean_cell_A": 1.86, "guest_to_neighbours_A": {"Rh": [2.0, 2.01, 2.01, 2.02, 2.06, 2.09]}, "guest_Voronoi_volume_A3": 8.5, "largest_move_of_the_host_A": 0.15, "guest_Bader_charge_e": -0.91, "segregation_energy_eV": -0.95}}, {"form": "interstitial, 1.8 Å from the plane", "such_places_per_nm2": 17.51, "r²SCAN": {"nearest_site_of_the_clean_cell_A": 1.13, "guest_to_neighbours_A": {"Rh": [1.9, 1.92, 1.94, 1.96]}, "guest_Voronoi_volume_A3": 10.7, "largest_move_of_the_host_A": 0.87, "guest_Bader_charge_e": -0.8, "segregation_energy_eV": -0.94}}, {"form": "interstitial, 0.9 Å from the plane", "such_places_per_nm2": 8.76, "r²SCAN": {"nearest_site_of_the_clean_cell_A": 2.05, "guest_to_neighbours_A": {"Rh": [1.97, 2.05, 2.08, 2.08, 2.1]}, "guest_Voronoi_volume_A3": 9.5, "largest_move_of_the_host_A": 0.14, "guest_Bader_charge_e": -0.85, "segregation_energy_eV": -0.93}}, {"form": "interstitial, on the plane", "such_places_per_nm2": 8.76, "r²SCAN": {"nearest_site_of_the_clean_cell_A": 1.57, "guest_to_neighbours_A": {"Rh": [1.92, 1.95, 2.0, 2.04, 2.04]}, "guest_Voronoi_volume_A3": 9.4, "largest_move_of_the_host_A": 0.37, "guest_Bader_charge_e": -0.87, "segregation_energy_eV": -0.79}}], "lowest_form": {"segregation_energy_eV": {"r²SCAN": -1.34, "PBEsol": -1.31, "RPBE": -1.18}, "agreement": "The methods agree on the sign. In r²SCAN, PBEsol and RPBE the boundary binds the guest. They span 0.16 eV, or 12% of the largest."}, "cohesion": {"method": "The cell is parted at the weakest cut that was found for the clean boundary (others may be as weak) by 13 Å of vacuum, with a dipole correction, and relaxed. The change in the work of separation is the guest's energy on the faces less that in its lowest form at the boundary (Rice and Wang's measure), so a positive one strengthens it and a negative one embrittles it. This is ideal brittle parting, with no plasticity, and it matters only as far as the guest gathers there. r²SCAN relaxed 3 of the potential's forms on the faces.", "lab_check": "This sort passed its lab check, of the sign of a guest's effect on cohesion in metals. Most of those measurements are loose, and the size of the change is unchecked.", "with_the_guest_in_its_lowest_form_on_or_just_under_either_face": {"form": "0.3 Å beneath the outermost plane of a face, though open to the vacuum, with one Rh site left empty 1.9 Å away", "r²SCAN": {"site_without_the_guest": {"neighbours": "6 Rh at a mean 2.61 Å"}, "guest_off_that_site_A": 1.94, "guest_to_neighbours_A": {"Rh": [1.9, 1.95, 1.95, 2.02]}, "largest_move_of_the_host_A": 0.14, "guest_Bader_charge_e": -0.83, "change_in_work_function_eV": 0.06, "segregation_energy_eV": -2.47}, "change_in_work_of_separation_eV_per_guest": {"r²SCAN": -1.13, "PBEsol": -1.2, "RPBE": -1.16}, "at_this_coverage": {"r²SCAN": {"J_m2": -0.2, "percent_of_the_clean_work": -4.8}}, "agreement": "The methods agree on the sign. In r²SCAN, PBEsol and RPBE it lowers the work of separation of the boundary. They span 0.07 eV, or 6% of the largest."}, "with_the_guest_left_where_that_cut_finds_it": {"form": "added, 0.2 Å beyond the outermost plane of a face", "r²SCAN": {"guest_to_neighbours_A": {"Rh": [1.9, 1.93, 1.93, 2.01]}, "largest_move_of_the_host_A": 0.28, "guest_Bader_charge_e": -0.81, "change_in_work_function_eV": 0.07, "segregation_energy_eV": -2.4}, "change_in_work_of_separation_eV_per_guest": {"r²SCAN": -1.05, "PBEsol": -1.11, "RPBE": -1.07}, "at_this_coverage": {"r²SCAN": {"J_m2": -0.18, "percent_of_the_clean_work": -4.4}}, "agreement": "The methods agree on the sign. In r²SCAN, PBEsol and RPBE it lowers the work of this parting, which isn't the easiest. They span 0.06 eV, or 5% of the largest."}}, "structure": {"about": "The lowest form at the boundary, relaxed in r²SCAN, in Å, from the guest outwards. The boundary is normal to z.", "cell": [[7.601, 6.009, 0.0], [-7.601, 6.009, 0.0], [0.0, 0.0, 23.541]], "atoms": "N 0.00 0.00 0.00; Rh 0.00 1.92 -0.41; Rh 0.00 -0.66 -1.85; Rh 0.00 -1.20 1.59; Rh -1.99 -0.13 -0.04; Rh 1.99 -0.13 -0.04; Rh -1.95 0.62 2.34; Rh 1.95 0.62 2.34; Rh -1.92 1.19 -2.39; Rh 1.92 1.19 -2.38; Rh -1.92 -2.46 -1.27; Rh 1.93 -2.46 -1.27; Rh -1.94 2.92 1.12; Rh 1.94 2.92 1.12; Rh 0.00 2.41 2.79; Rh -1.90 -3.10 1.10; Rh 1.91 -3.10 1.10; Rh 0.00 0.03 4.02; Rh 0.00 2.99 -2.98; Rh -3.80 1.79 -0.49; Rh 3.81 1.79 -0.49; Rh 0.00 0.60 -4.19; Rh -1.91 3.58 -1.25; Rh -3.80 -0.62 -1.78; Rh 1.92 3.58 -1.25; Rh 3.81 -0.62 -1.78; Rh -1.90 -1.22 -3.60; Rh 1.90 -1.22 -3.60; Rh 0.00 -4.23 -0.46; Rh 0.00 -3.05 -2.97; Rh -1.89 -1.81 3.39; Rh 1.89 -1.81 3.39; Rh -3.81 -1.19 1.56; Rh 3.81 -1.19 1.56; Rh 0.00 -3.63 2.81; Rh 0.00 4.82 1.51; Rh -3.82 2.41 2.82; Rh 3.82 2.41 2.82; Rh -1.90 1.82 4.65; Rh 1.91 1.82 4.65; Rh -3.82 0.00 4.03; Rh 3.82 0.00 4.03; Rh -1.90 2.38 -4.76; Rh 0.00 5.38 -1.74; Rh 1.90 2.38 -4.76; Rh 0.00 -1.83 -5.37; Rh -3.79 2.99 -2.98; Rh 3.80 2.99 -2.98; Rh -5.68 -0.12 -0.06; Rh -3.80 0.58 -4.18; Rh 3.81 0.58 -4.18; Rh 5.69 -0.12 -0.06; Rh -1.89 4.20 3.39; Rh 1.90 4.20 3.39; Rh 0.00 -2.40 5.22; Rh -1.90 -0.61 5.80; Rh 1.90 -0.61 5.80; Rh -5.71 0.60 2.29; Rh 5.71 0.60 2.29; Rh -5.71 1.16 -2.34; Rh 5.71 1.16 -2.34; Rh -1.90 -3.64 -4.75; Rh 1.90 -3.64 -4.76; Rh -1.90 -0.01 -6.00; Rh 1.91 -0.01 -6.00; Rh 0.00 3.60 5.23; Rh 0.00 1.20 6.42; Rh -1.89 -4.20 4.65; Rh 1.90 -4.20 4.65; Rh 0.00 4.19 -5.38; Rh 0.01 1.78 -6.59; Rh -3.79 -1.83 -5.38; Rh 3.80 -1.83 -5.38; Rh 0.00 -5.43 -4.17; Rh -5.71 -1.22 -3.60; Rh 5.71 -1.22 -3.60; Rh -3.79 -2.40 5.23; Rh 3.80 -2.41 5.23; Rh 0.00 6.00 4.02; Rh -3.80 1.19 6.42; Rh 3.81 1.20 6.42; Rh 0.00 -1.22 7.61; Rh -1.89 -2.44 -7.15; Rh 1.90 -2.44 -7.15; Rh -3.80 1.78 -6.57; Rh 0.01 -0.63 -7.77; Rh 3.81 1.78 -6.57; Rh 0.01 -4.23 -6.57; Rh -1.89 -3.01 7.04; Rh 1.90 -3.01 7.04; Rh -1.90 3.00 7.05; Rh 1.91 3.00 7.05; Rh 0.00 -4.82 6.42; Rh -5.70 -0.62 5.80; Rh 5.71 -0.62 5.80; Rh -1.89 3.57 -7.15; Rh 1.90 3.57 -7.15; Rh -5.69 -0.02 -6.00; Rh 5.70 -0.02 -5.99; Rh -1.90 0.58 8.19; Rh 1.90 0.58 8.19; Rh -3.80 -1.22 7.62; Rh 3.80 -1.22 7.62; Rh -3.80 -0.63 -7.77; Rh 3.81 -0.63 -7.77; Rh -1.89 1.19 -8.40; Rh 1.91 1.19 -8.40; Rh 0.00 4.79 7.62; Rh 0.00 2.38 8.82; Rh 0.00 5.38 -7.77; Rh 0.01 2.98 -8.99; Rh 0.01 -3.03 -8.98; Rh 0.00 -3.63 8.82; Rh -1.89 -1.22 -9.48; Rh 1.91 -1.22 -9.48; Rh -1.89 -1.81 9.44; Rh 1.91 -1.81 9.44; Rh -3.80 2.38 8.82; Rh 3.81 2.38 8.82; Rh -5.70 0.58 8.19; Rh 5.70 0.58 8.19; Rh 0.01 -0.02 10.03; Rh -3.80 2.98 -8.99; Rh 3.81 2.98 -8.99; Rh -5.69 1.19 -8.40; Rh 5.71 1.19 -8.40; Rh 0.01 0.57 -10.26; Rh -1.90 4.20 9.45; Rh 1.91 4.20 9.45; Rh -3.79 -0.02 10.03; Rh 3.81 -0.02 10.03; Rh -1.89 1.79 10.53; Rh 1.91 1.79 10.53; Rh -3.80 0.57 -10.26; Rh 3.81 0.57 -10.26; Rh -1.89 2.48 -10.66; Rh 1.91 2.48 -10.66; Rh -5.70 -1.22 -9.48; Rh 5.71 -1.22 -9.48; Rh -1.89 -3.53 -10.66; Rh 1.91 -3.53 -10.66; Rh -1.89 -4.22 10.53; Rh 1.91 -4.22 10.53; Rh 0.01 -2.43 11.30; Rh 0.01 -5.44 -10.26; Rh 0.01 5.99 10.03; Rh 0.01 3.58 11.30; Rh -1.89 -0.53 11.71; Rh 1.91 -0.53 11.71; Rh -3.79 -2.43 11.30; Rh 3.81 -2.43 11.30; Rh -5.70 -0.53 11.71; Rh 5.71 -0.53 11.71"}, "run_times": ["relaxations with the learned potential PET-MAD, which propose the guest's sites, 3 runs (108 to 152 atoms): 52 to 294 s each on 16 vCPUs (AMD EPYC, Intel Xeon).", "r²SCAN relaxation, 4 runs (108 to 109 atoms): 135 to 233 s each on 8 vCPUs (AMD EPYC).", "r²SCAN single point, with a search for lower electronic states, in the DFT code, 13 runs (108 to 153 atoms): 35 to 281 s each on one H200.", "PBEsol stresses of the perfect crystal, for its lattice, in the DFT code (1 atoms): 6 s on 16 vCPUs (AMD EPYC).", "PBEsol single point, with a search for lower electronic states, in the DFT code, 4 runs (108 to 152 atoms): 24 to 45 s each on one H100.", "RPBE stresses of the perfect crystal, for its lattice, in the DFT code (1 atoms): 5 s on 16 vCPUs (AMD EPYC).", "RPBE single point, with a search for lower electronic states, in the DFT code, 6 runs (108 to 153 atoms): 23 to 50 s each on one H200.", "r²SCAN relaxation, 15 runs (152 to 153 atoms): 12 to 23 s each on one H200.", "PBEsol single point, with a search for lower electronic states, in the DFT code, 3 runs (152 to 153 atoms): 37 to 42 s each on one H200.", "RPBE single point, with a search for lower electronic states, in the DFT code (152 atoms): 33 s on one H100.", "r²SCAN relaxation (151 atoms): 27 s on one H100."]}